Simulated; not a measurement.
{"formula": "Fr3TcO3", "space_group": "P2_1/m", "property": "effective masses", "method": {"name": "r²SCAN+rVV10 without spin–orbit coupling or phonons, as the bare bands' conductivity masses, averaged over each edge's carriers at 300 K", "program": "The DFT code and BoltzTraP2 26.3.1"}, "notes": ["A carrier's mass is the harmonic mean over directions.", "The distance to the next band is the least at one k-point, among the states within 0.1 eV of the edge.", "Spin–orbit coupling on its heavy atoms can change the masses markedly.", "The moments are held in their order, which a real crystal may have lost at 300 K. Another order, even of nearly the same energy, can halve or double a heavy mass.", "Values are capped at 50 mₑ. A heavier mass is only rough, and the interpolation's noise can make it far too light.", "The remaining notes are on the crystal's structure and ground state.", "Nearly all the compounds of Fr from which the hull is built are copies of like elements' compounds, so a missing competing phase is likelier than usual.", "Without a U, the gap in r²SCAN+rVV10 of a compound with moments on an open d shell can be several times too narrow.", "r²SCAN+rVV10 can choose the wrong magnetic order, or give one to a crystal that really has none."], "caution": "Some of these results are doubtful; see the notes after them.", "structure": {"cell": {"a": 7.822, "b": 6.235, "c": 8.109, "beta": 101.48}, "sites": [["Fr", "2e", 0.0984, 0.25, 0.3003], ["Fr", "2e", 0.6291, 0.25, 0.414], ["Fr", "2e", 0.6828, 0.25, 0.9233], ["Tc", "2e", 0.1973, 0.25, 0.7819], ["O", "2e", 0.2863, 0.25, 1.0076], ["O", "2e", 0.3534, 0.25, 0.6398], ["O", "2e", 0.9627, 0.25, 0.6937]], "relaxed_in": "r²SCAN+rVV10", "starting_structure": "a guess, made by putting other elements into another crystal's structure, with its cell estimated from like compounds, by learned potentials and a fit to DFT's volumes"}, "values": {"electron_mass_mₑ": 0.66, "electron_masses_by_direction_mₑ": {"along b": 0.58, "at 18° from c": 0.6, "at 18° from the normal to the bc plane": 0.84}, "electron_density_of_states_mass_mₑ": 1.0, "effective_density_of_conduction_states_at_300_K_per_cm3": 2.5e+19, "distance_to_the_next_conduction_band_of_its_spin_eV": 0.09, "hole_mass_mₑ": 11, "hole_masses_by_direction_mₑ": {"along b": 3.6, "along [101]": "over 50", "at 2° from [10−1]": "over 50"}, "hole_density_of_states_mass_mₑ": 9.6, "effective_density_of_valence_states_at_300_K_per_cm3": 7.5e+20, "distance_to_the_next_valence_band_of_its_spin_eV": 0.01}, "ground_state": {"method": "r²SCAN+rVV10", "program": "dft", "energy_above_hull_meV_per_atom": 0, "magnetic_order": "antiferromagnetic"}, "notes_on_the_results": {"notes": ["Holes: 3.63 mₑ along b, 250 along [101] and 560 at 2° from [10−1], with a harmonic mean of 10.7. Their density-of-states mass, with all bands and valleys, is 9.64 mₑ. At the edge's own wavevector, the next band of its spin lies 0.03 eV lower. Among the states within 0.1 eV of the edge, that vertical distance falls to about 0.01 eV.", "The magnetic cell is twice as large as the crystal's primitive cell. That folds the bands, so the next band can be the same one, brought from another wavevector."], "on_the_method": {"known_error": "We have no test on magnets or on bands as narrow as its holes', whose masses depend strongly on the functional, and whose real carriers often hop as small polarons."}}, "run_times": {"this_property": ["r²SCAN+rVV10 single point with band energies, 6 runs (28 atoms, 48 k-points, spin-polarised): from 37 s (bands at 1 k-point) to 13 min (bands at 320 k-points) on 16 vCPUs, summing to 41 min.", "BoltzTraP2, band interpolation and Boltzmann transport (28 atoms, 20 bands, 425 irreducible k-points): 4 s on 4 vCPUs (Intel Xeon).", "Together these used 11 vCPU-hours."]}}